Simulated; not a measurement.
{"property": "cleavage with guests", "host": "Mo", "host_structure": "bcc", "plane": "(1 0 0)", "guest": "La on Mo sites", "coverage": "2.52 per nm², which is 1 in 4 of the plane's own cells", "series": ["The cleavage of bcc Mo on (1 0 0), with guests on Mo sites, 1 in 4 cells", "The cleavage of bcc Mo on (1 0 0), with La on Mo sites"], "definition": "The guests lie in an ordered sheet at the cut. The work of separation is the energy to part the crystal at a cut, per unit area, and so is the sum of the two new faces' energies. The rigid one moves the two sides apart with no atom relaxed, and the traction is its slope with the opening. The relaxed work's change for each guest is the guest's energy on the new face less that in the crystal, which is the segregation energy in Rice and Wang's theory of embrittlement. A negative one weakens the crystal. The number of guests is fixed, as in a fast fracture, and every cell is neutral. The relaxed work takes them from their lowest form in the crystal to their lowest on a face, and the rigid one parts the crystal as it has relaxed around them. The rigid values are those of one cut. The cut one layer further along, or one that leaves the guests on the other half, can be weaker. Other defects of the same atoms in the crystal, such as an interstitial guest beside a vacancy, weren't searched, and may be lower. The z axis is the plane's normal, so a slab's upper face is (1 0 0).", "method": "r²SCAN in VASP 6.6.1 (a patched build), on 40 sites that are 15.8 Å thick, in a cell of 6.30 × 6.30 Å, with about 12.5 Å of vacuum once they're apart. The learned potential PET-MAD ranked the plane's cuts, of which r²SCAN's lowest was taken, and searched the clean faces for a reconstruction in this cell. It then relaxed the guest from the faces' outermost Mo sites, and from each sort of Mo site in the crystal, in 22 relaxations. r²SCAN relaxed the lowest forms, and every value and structure here is DFT's. In the crystal the plane's lattice and the cell's lean were held, and its height relaxed on the coarser mesh, so the traction at no opening isn't quite zero. The guest was given no moment of its own in its relaxations. In the guest's relaxations, the host's own atoms were given moments only on a face whose clean form has some. Proposed forms in which a layer peels off, or a whole dense plane of a clean face slides onto other sites, were left out, since in a metastable crystal they begin another phase. The slab's middle, with 8 of its atoms, was held as in the crystal. The rest was relaxed on 18 k-points, and the energy is on 49 k-points, with Methfessel–Paxton smearing of 0.16 eV and, where its faces differ, a dipole correction. A relaxation had that only if the slab has a gap and its two vacuum levels differ by over 1 eV. The closed cell has the same points in the plane, and its cut was opened by lengthening its third vector, with fewer points along that as it opens, which can move the curve's tail by up to 3% of the work. All values are from plane waves to 600 eV and the PAW datasets Mo_sv_GW and La_GW. Stresses were corrected for the basis's Pulay stress. Moments, parallel on each face, were tried on any d elements among the atoms that lose bonds. A magnetic state is given if it's over 4 meV lower, so where moments are just setting in, a traction can be too high by a few per cent of the peak. PBEsol, RPBE and r²SCAN+rVV10 repeated the key energies, and the traction at r²SCAN's peak, as single points on its structures, strained to their own lattices, but for r²SCAN+rVV10, which is on r²SCAN's. The other functionals had the starting moments of r²SCAN's magnetic states, and tried no others. Bader's charges are from critic2. Neighbours are listed out to 3.33 Å, or to 1.22 times the nearest one's distance if that is more, and gaps are those on the k-mesh. There is no spin–orbit coupling, zero-point motion or temperature.", "known_errors": "On the cases calculated so far, the main method missed its check against published measurements, most of them taken from abstracts or at second hand: against solutes' measured enthalpies of segregation to elements' surfaces, the sign was right in 63 of 69. The size was off by 85% (0.33 eV) at the median of 30, and typically 1.7 times the measured one, and the order was right in 87% of the pairs whose measurements differ by over 30%. In a few tests, a finer k-mesh, a thicker slab or single points in a second code, our DFT code, moved a guest's change in the relaxed work by about 0.01 eV, or under 1% of its cell's work. A harder search of 9 random cases moved none by over 0.01 eV. Those forms are included, but a face, or a guest on a site, may have a lower one too. The changes in the rigid work and the traction depend far more on the guest's form, and on how it lies to the cut: with N in AlN, two equally low forms give the first as 0.0 and −1.0 eV. ", "doubts": ["Some of these results are doubtful; see the notes after them."], "change_in_the_relaxed_work_eV_per_guest": {"r2SCAN": -5.25, "PBEsol": -4.95, "RPBE": -4.96, "r2SCAN+rVV10": -5.29}, "agreement_on_that_change": "The methods agree on the sign. They span 0.34 eV, or 7% of their mean size.", "change_in_the_relaxed_work_percent": {"r2SCAN": -31.1, "PBEsol": -28.6, "RPBE": -33.1, "r2SCAN+rVV10": -28.5}, "change_in_the_rigid_work_eV_per_guest": {"r2SCAN": -3.69, "PBEsol": -3.41, "RPBE": -3.42, "r2SCAN+rVV10": -3.73}, "change_in_the_peak_traction_percent": {"r2SCAN": -23.7, "PBEsol": -22.1, "RPBE": -24.3, "r2SCAN+rVV10": -22.9}, "agreement_on_the_traction's_change": "The methods agree on the sign. They span 2.2 percentage points, or 9% of their mean size.", "relaxed_work_of_separation_J_per_m2": {"with_guests": {"r2SCAN": 4.69, "PBEsol": 5.06, "RPBE": 3.98, "r2SCAN+rVV10": 5.35}, "clean": {"r2SCAN": 6.81, "PBEsol": 7.08, "RPBE": 5.96, "r2SCAN+rVV10": 7.48}}, "peak_traction_GPa": {"with_guests": {"r2SCAN": 32.7, "PBEsol": 32.9, "RPBE": 28.1, "r2SCAN+rVV10": 34.4}, "clean": {"r2SCAN": 42.9, "PBEsol": 42.2, "RPBE": 37.1, "r2SCAN+rVV10": 44.6}}, "cut": {"bonds_broken_in_the_cell": "16 Mo–Mo of 2.73 Å, 8 Mo–Mo of 3.15 Å", "outermost_atoms": "4 Mo on both faces", "gap_between_its_atomic_planes_ang": 1.58}, "perfect_crystal_r2SCAN": {"space_group": "Im-3m (229)", "conventional_cell_to_which_the_indices_refer": {"a_ang": 3.151}, "atoms": [{"element": "Mo", "neighbours_ang": "8 Mo at 2.729, 6 Mo at 3.151", "bader_charge_e": 0.0}]}, "guest_in_the_crystal_r2SCAN": {"distance_from_the_cut's_middle_ang": 0.82, "neighbours_ang": "8 Mo at 2.792, 4 Mo at 3.151, 2 Mo at 3.275", "bader_charge_e": 0.47, "expansion_along_the_normal_on_the_coarser_mesh_ang": 0.14, "that_on_the_finer_mesh_estimated_from_its_remaining_stress_ang": 0.12, "starts_on_the_coarser_mesh": [{"start": "one of the search's", "ended": "as the one given"}], "structure": {"cell_ang": [[6.303, 0.0, 0.0], [0.0, 6.303, 0.0], [0.0, 0.0, 15.9]], "atoms_ang": ["Mo 1.554 -1.554 0.845", "Mo 3.151 -3.151 2.480", "Mo 4.729 -4.729 4.004", "Mo 6.303 -6.303 5.558", "Mo 7.878 -7.878 7.155", "Mo 9.454 -9.454 8.722", "Mo 11.031 -11.031 10.306", "Mo 12.606 -12.606 11.944", "Mo 14.159 -14.159 13.465", "Mo 1.554 1.554 0.845", "Mo 3.151 0.000 2.422", "Mo 4.729 -1.574 4.004", "Mo 6.303 -3.151 5.575", "Mo 7.878 -4.728 7.155", "Mo 9.454 -6.303 8.735", "Mo 11.031 -7.877 10.306", "Mo 12.606 -9.454 11.888", "Mo 14.159 -11.052 13.465", "Mo 15.757 -12.606 15.105", "Mo 4.749 -1.554 0.845", "Mo 6.303 -3.151 2.422", "Mo 7.877 -4.729 4.004", "Mo 9.454 -6.303 5.575", "Mo 11.031 -7.878 7.155", "Mo 12.606 -9.454 8.735", "Mo 14.180 -11.031 10.306", "Mo 15.757 -12.606 11.888", "Mo 17.355 -14.159 13.465", "Mo 18.908 -15.757 15.105", "Mo 4.749 1.554 0.845", "Mo 6.303 0.000 2.366", "Mo 7.877 -1.574 4.004", "Mo 9.454 -3.151 5.588", "Mo 11.031 -4.728 7.155", "Mo 12.606 -6.303 8.752", "Mo 14.180 -7.877 10.306", "Mo 15.757 -9.454 11.830", "Mo 17.355 -11.052 13.465", "Mo 18.908 -12.606 15.105", "La 15.757 -15.757 15.105"]}}, "guest_on_a_face_r2SCAN": {"face": "upper", "height_over_the_host's_outermost_atom_ang": 0.98, "neighbours_ang": "1 Mo at 3.252, 3 Mo at 3.266, 4 Mo at 3.318, 1 Mo at 3.931", "bader_charge_e": 1.14, "work_function_eV": {"upper_face": 2.96, "lower_face": 4.01}, "starts_on_the_coarser_mesh": [{"start": "one of the search's", "ended": "as the one given"}], "structure": {"cell_ang": [[6.303, 0.0, 0.0], [0.0, 6.303, 0.0], [0.0, 0.0, 26.7]], "atoms_ang": ["Mo 1.752 -1.398 6.361", "Mo 3.140 -3.162 7.798", "Mo 4.731 -4.725 9.404", "Mo 6.300 -6.305 10.970", "Mo 7.878 -7.878 12.553", "Mo 9.454 -9.454 14.128", "Mo 11.028 -11.029 15.710", "Mo 12.603 -12.608 17.280", "Mo 14.169 -14.168 18.888", "Mo 1.399 1.399 6.360", "Mo 3.162 0.011 7.798", "Mo 4.725 -1.578 9.405", "Mo 6.301 -3.153 10.964", "Mo 7.878 -4.727 12.553", "Mo 9.454 -6.303 14.128", "Mo 11.028 -7.880 15.710", "Mo 12.606 -9.454 17.250", "Mo 14.169 -11.042 18.890", "Mo 15.761 -12.590 20.215", "Mo 4.553 -1.750 6.364", "Mo 6.313 -3.141 7.798", "Mo 7.877 -4.729 9.403", "Mo 9.453 -6.304 10.964", "Mo 11.030 -7.878 12.553", "Mo 12.606 -9.454 14.128", "Mo 14.187 -11.025 15.711", "Mo 15.757 -12.606 17.250", "Mo 17.345 -14.168 18.888", "Mo 18.924 -15.753 20.215", "Mo 4.905 1.752 6.361", "Mo 6.293 -0.010 7.799", "Mo 7.881 -1.572 9.404", "Mo 9.451 -3.154 10.962", "Mo 11.030 -4.727 12.553", "Mo 12.606 -6.303 14.128", "Mo 14.183 -7.880 15.710", "Mo 15.755 -9.456 17.323", "Mo 17.346 -11.042 18.888", "Mo 18.885 -12.629 20.276", "La 15.768 -15.746 21.254"]}}, "clean_slab_r2SCAN": {"work_function_eV": 3.97, "largest_move_from_the_crystal's_sites_ang": 0.27, "gain_over_the_plane's_own_cell_by_reconstructing_J_per_m2": 0.15}, "rigid_opening_with_guests_r2SCAN": {"columns": ["opening_ang", "energy_J_per_m2", "traction_GPa", "largest_moment_muB"], "rows": ["0 | 0.0 | 0.01 | –", "0.25 | 0.358 | 24.3 | –", "0.45 | 0.922 | 31.1 | –", "0.65 | 1.567 | 32.7 | –", "0.9 | 2.366 | 30.5 | –", "1.4 | 3.669 | 22.0 | –", "2.2 | 4.933 | 11.0 | 0.86", "apart | 6.083 | – | 1.1"]}, "rigid_opening_clean_r2SCAN": {"columns": ["opening_ang", "energy_J_per_m2", "traction_GPa", "largest_moment_muB"], "rows": ["0 | 0.0 | -0.46 | –", "0.25 | 0.418 | 31.0 | –", "0.45 | 1.153 | 40.9 | –", "0.65 | 2.0 | 42.9 | –", "0.9 | 3.052 | 40.6 | –", "1.4 | 4.792 | 29.3 | –", "2.2 | 6.391 | 12.4 | 0.62", "apart | 7.573 | – | 0.74"]}, "notes_on_the_results": {"doubts": ["From either of two starts, a single point for PBEsol's value kept under half the moments of the state that it repeats, so it may be another magnetic state's.", "From either of two starts, a single point for RPBE's value kept under half the moments of the state that it repeats, so it may be another magnetic state's.", "r²SCAN gave the host's atoms at the faces moments of up to 1.1 μB, though the crystal isn't a magnet. It tends to overstate metals' magnetism."]}, "run_times": ["r²SCAN relaxation of the crystal, in VASP (1 atoms): 178 s on 16 vCPUs (AMD EPYC).", "a search of cuts and their faces on the learned potential PET-MAD (10 atoms): 68 s on 16 vCPUs (Intel Xeon).", "r²SCAN relaxation of a slab, in VASP (10 atoms): 504 s on 16 vCPUs (AMD EPYC).", "r²SCAN trial of moments, in VASP (10 atoms): 2,384 s on 16 vCPUs (AMD EPYC).", "r²SCAN relaxation of a slab, from a shake, in VASP (10 atoms): 1,091 s on 16 vCPUs (AMD EPYC).", "a search of faces in a wider cell on the learned potential PET-MAD (40 atoms): 252 s on 16 vCPUs (Intel Xeon).", "r²SCAN relaxation of a slab, in VASP, 3 runs (40 atoms): 1,081 to 6,146 s each on 32 vCPUs (AMD EPYC).", "r²SCAN trial of moments, in VASP (40 atoms): 6,161 s on 32 vCPUs (AMD EPYC).", "r²SCAN relaxation of a slab, from a shake, in VASP (40 atoms): 6,433 s on 32 vCPUs (AMD EPYC).", "a search of a guest's sites on the learned potential PET-MAD (40 atoms): 73 s on 16 vCPUs (AMD EPYC).", "r²SCAN single point of the closed cell, in VASP, 3 runs (40 atoms): 1,000 to 1,833 s each on 32 vCPUs (AMD EPYC).", "r²SCAN single point of a slab, in VASP, 4 runs (40 atoms): 3,921 to 8,718 s each on 32 vCPUs (AMD EPYC, Intel Xeon).", "r²SCAN single point of a partly opened cut, in VASP, 12 runs (40 atoms): 1,356 to 10,739 s each on 32 vCPUs (AMD EPYC).", "PBEsol relaxation of the crystal, in VASP (1 atoms): 78 s on 16 vCPUs (AMD EPYC).", "PBEsol single point of the closed cell, in VASP, 2 runs (40 atoms): 855 to 1,533 s each on 32 vCPUs (Intel Xeon).", "PBEsol single point of a slab, in VASP, 6 runs (40 atoms): 1,994 to 5,755 s each on 32 vCPUs (AMD EPYC, Intel Xeon).", "PBEsol single point of a partly opened cut, in VASP, 2 runs (40 atoms): 907 to 3,013 s each on 32 vCPUs (Intel Xeon).", "RPBE relaxation of the crystal, in VASP (1 atoms): 36 s on 16 vCPUs (AMD EPYC).", "RPBE single point of the closed cell, in VASP, 2 runs (40 atoms): 942 to 2,808 s each on 32 vCPUs (Intel Xeon).", "RPBE single point of a slab, in VASP, 6 runs (40 atoms): 1,734 to 5,484 s each on 32 vCPUs (AMD EPYC, Intel Xeon).", "RPBE single point of a partly opened cut, in VASP, 2 runs (40 atoms): 847 to 1,447 s each on 32 vCPUs (AMD EPYC).", "r²SCAN+rVV10 single point of the closed cell, in VASP, 2 runs (40 atoms): 1,224 to 1,402 s each on 32 vCPUs (AMD EPYC, Intel Xeon).", "r²SCAN+rVV10 single point of a slab, in VASP, 4 runs (40 atoms): 1,966 to 8,673 s each on 32 vCPUs (AMD EPYC, Intel Xeon).", "r²SCAN+rVV10 single point of a partly opened cut, in VASP, 2 runs (40 atoms): 1,623 to 2,832 s each on 32 vCPUs (AMD EPYC).", "r²SCAN relaxation of the crystal with its guest, in VASP (40 atoms): 3,579 s on 32 vCPUs (Intel Xeon)."]}